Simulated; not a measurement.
{"reaction": "Rh(CH2CHCHCH2)Cp + AlCl3 → Rh(CH2CHCHCH2)Cl + AlCpCl2", "what": "Exchange of ligands in the gas: Cp on Rh changes places with Cl on the Al of AlCl3.", "abbreviations": {"Cp": "cyclopentadienyl, C5H5", "CH2CHCHCH2": "butadiene"}, "about": "One reaction of two uncharged molecules in the gas. The first is a precursor for atomic layer or chemical vapour deposition, a fragment of one or the product of its earlier exchanges, and the other a co-reactant, etchant, by-product or radical that it may meet. Such reactions run where doses overlap, and are only analogues of those on a surface. The reaction was listed by rule, so the same pair may react faster in another way, and its molecules may never have been made. Each is taken as a monomer, though some, such as BH3 and many of Al's, dimerise. Formulas show which atoms are joined, and no multiple bonds.", "method": {"program": "PySCF 2.15.1, in Gaussian basis sets with density fitting. Elements beyond Kr have scalar-relativistic core potentials, and lighter ones no relativity.", "search": "The learned potential OrbMol-v2 searched each molecule's shapes, conformers and spins. It sought the path from random guesses with the bonds half made, and by drawing the free molecules together, and followed each saddle down on both sides. Isomers of one complex are taken to interconvert freely.", "structures": "The lowest few forms of each molecule and the lowest path's saddles were relaxed in ωB97X-D3(BJ), in def2-TZVP with def2-SVP on C and H. So were that path's intermediates, and the reactants' complex and the deepest one where the potential binds them by over 34 kJ/mol, in one whole spin. That functional also gave the harmonic vibrations (by finite differences), the dipoles, the Mayer bond orders and the Hirshfeld charges, whose free atoms are spherical, spin-restricted Hartree–Fock ones.", "energies": "Single points on those structures in def2-TZVPD, with no counterpoise correction. ωB97M-V is the main method, and each molecule has the spin that is lowest in it. Open shells are unrestricted, and so is a singlet saddle, pair's complex or molecule with a partly filled d shell, where ωB97X-D3(BJ) finds that lower. Those states were tested for stability only in that functional, from which the others start. The d⁰ molecules of Cr, Ru and Os were tested too, unless a doubt says otherwise, but are taken as open shells only where all four functionals prefer that by 8 kJ/mol or more, since exact exchange favours it. Other singlet molecules are restricted and untested. r²SCAN has no exact exchange, and usually puts barriers too low. Spin–orbit coupling is left out, but for the levels of free O, OH and halogen atoms, which are from separate first-order PBE0 runs in our DFT code.", "CCSD(T)": "On restricted Hartree–Fock orbitals with a frozen core, in def2-TZVPP, plus MP2's change on going to def2-QZVPP. It isn't extrapolated to a complete basis. Transition metals' outer s and p shells, and the d shells of Ga to Br and In to I, are correlated in these valence bases with no counterpoise correction, which overbinds their saddles and complexes (by up to 26 kJ/mol, or 39%, in a few tests in MP2).", "thermal_terms": "Ideal gases at 1 bar, of rigid rotors with unscaled harmonic vibrations, each in one conformer. The entropy of modes under about 100 cm⁻¹ is damped by Grimme's formula. All the methods share these terms.", "rates": "Transition-state theory from the free reactants over each saddle, with Eckart's tunnelling. That is in series with their meeting, as hard spheres 5 Å across, and with the products' parting, by detailed balance with such a meeting (or for a single product, with its falling apart at kT/h). They're forward rates, in the limit of high pressure, with any complex in a steady state. An error of 10 kJ/mol changes one eightfold at 300 °C. The shared entropies' error can be tenfold too, and isn't in the spread."}, "known_errors": ["Against measurements on small molecules, ωB97M-V missed three of our five marks. Its reaction enthalpies are off by 7 kJ/mol on average (8%) in 27 cases with no transition metal, which passed, and by 20 (24%) in 14 with one, which missed. Its 16 rates of abstraction are off threefold on average, which passed. Its 12 other rates are off twentyfold, and their changes between like cases by 106%, which missed. The worst are its only two of transition metals: Ti(NMe2)4 with NH3 is ten million times too slow, for no known reason, and Fe(CO)4 with H2, which changes spin, 20,000 times too fast. Its 20 activation energies are off by 7 kJ/mol (42%), which missed. In that order CCSD(T), which lacks that Ti case, is off by 6%, 16%, elevenfold, eightfold and 21%. Four more cases have no calculated rate. Nearly all the rates are of silanes and germanes, and none is of Mo, W, Ru, Rh or Ir, nor of an exchange between centres, a silylation, an addition to an oxo or a transfer of O.", "In 47 random cases with a rate, most of them small, a separate search from other random starts gave one over ten times higher in 1 (2%), by 300,000 times, and over ten times lower in 2.", "DFT refines only the potential's lowest saddle for a stage, unless that fails. "], "molecules": {"Rh(CH2CHCHCH2)Cp": {"spin": "singlet", "reacting_bonds": ["Rh–C 2.20 Å, order 0.41; summed over that group's 5 donor atoms, 1.89"], "charges_e": ["Rh +0.34"], "dipole_D": 0.78, "symmetry_number": 1}, "AlCl3": {"spin": "singlet", "reacting_bonds": ["Al–Cl 2.07 Å, order 1.27"], "charges_e": ["Al +0.54"], "dipole_D": 0.0, "symmetry_number": 6}, "Rh(CH2CHCHCH2)Cl": {"spin": "singlet", "reacting_bonds": ["Rh–Cl 2.24 Å, order 0.85"], "charges_e": ["Rh +0.33"], "dipole_D": 5.5, "symmetry_number": 1}, "AlCpCl2": {"spin": "singlet", "reacting_bonds": ["Al–C 2.19 Å, order 0.47; summed over that group's 5 donor atoms, 2.18"], "charges_e": ["Al +0.46"], "dipole_D": 4.17, "symmetry_number": 1}}, "reaction_enthalpy_at_298_K_kJ_mol": {"ωB97M-V": 148.8, "PW6B95-D3(BJ)": 136.8, "PBE0-D3(BJ)": 138.3, "r²SCAN-D4": 141.4, "CCSD(T)": 172.4, "range": "35.6 kJ/mol, 24% of their mean size", "signs": "agree"}, "of_which_zero_point_kJ_mol": -1.1, "ωB97M-V_reaction_free_energy_at_1_bar_kJ_mol": {"100 °C": 136.5, "200 °C": 133.6, "300 °C": 130.9, "400 °C": 128.3}, "paths": [{"whole_spin": "singlet", "tries": 80, "path": "The lowest found. A lower one may exist.", "stages": [{"saddle_between": "the reactants' complex and an intermediate with both the old and the new bonds, by descents on the potential, whose saddle is like this one", "imaginary_mode_cm-1": "88i", "enthalpy_over_the_free_reactants_at_298_K_kJ_mol": {"ωB97M-V": -10.4, "PW6B95-D3(BJ)": -17.1, "PBE0-D3(BJ)": -14.6, "r²SCAN-D4": -14.6, "range": "6.7 kJ/mol, 47% of their mean size", "signs": "agree"}, "of_which_zero_point_kJ_mol": 1.2, "entropy_at_298_K_J_mol_K": -183.0, "parting": ["Rh–C 2.20 Å, order 0.41; summed over that group's 5 donor atoms, 1.20", "Al–Cl 2.15 Å, order 0.94"], "forming": ["Rh–Cl 2.89 Å, order 0.21", "Al–C 2.09 Å, order 0.59; summed over that group's 5 donor atoms, 0.69"], "charge_on_the_first_reactants_atoms_e": 0.35, "structure_Å": "Rh 0.00 0.00 0.00; C -1.28 0.98 -1.40; H -2.33 1.12 -1.13; H -1.10 0.46 -2.35; C -0.34 1.90 -0.88; H -0.65 2.73 -0.23; C 1.04 1.54 -0.90; H 1.76 2.12 -0.31; C 1.39 0.29 -1.50; H 0.96 -0.02 -2.46; H 2.40 -0.08 -1.32; C -0.69 -2.28 0.62; H -1.44 -2.74 -0.02; C 0.70 -2.06 0.27; H 1.19 -2.40 -0.64; C 1.32 -1.41 1.36; H 2.37 -1.15 1.43; C 0.36 -1.34 2.46; H 0.69 -1.52 3.50; C -0.86 -1.90 1.96; H -1.79 -1.98 2.52; Al -0.10 0.63 3.02; Cl 1.58 1.88 2.68; Cl -1.83 1.20 1.89; Cl -0.62 0.46 5.07"}, {"no_barrier": "On the potential the free products can fall together into an intermediate with both the old and the new bonds with no barrier. ωB97X-D3(BJ) single points at 18 places on that approach, from +6 to -208 kJ/mol over those molecules in their lowest spins, show none over 4 kJ/mol, though one between two of them wouldn't show, and that functional and basis tend to bind more than ωB97M-V does."}], "lowest_complexes_found": [{"what": "the reactants' complex", "enthalpy_over_the_free_reactants_at_298_K_kJ_mol": {"ωB97M-V": -111.2, "PW6B95-D3(BJ)": -115.6, "PBE0-D3(BJ)": -114.2, "r²SCAN-D4": -105.8, "range": "9.8 kJ/mol, 9% of their mean size", "signs": "agree"}, "entropy_at_298_K_J_mol_K": -190.7, "parting": ["Rh–C 2.19 Å, order 0.44; summed over that group's 5 donor atoms, 2.21", "Al–Cl 2.14 Å, order 1.06"], "forming": ["Rh–Cl 3.72 Å, order 0.02", "Al–C 2.91 Å, order 0.06"], "other_bonds_between_the_two": ["Rh–Al 2.55 Å, order 0.38"], "charge_on_the_first_reactants_atoms_e": 0.48}, {"what": "an intermediate with both the old and the new bonds", "enthalpy_over_the_free_reactants_at_298_K_kJ_mol": {"ωB97M-V": -30.7, "PW6B95-D3(BJ)": -31.8, "PBE0-D3(BJ)": -34.6, "r²SCAN-D4": -32.2, "range": "3.9 kJ/mol, 12% of their mean size", "signs": "agree"}, "entropy_at_298_K_J_mol_K": -173.6, "parting": ["Rh–C 2.33 Å, order 0.36; summed over that group's 5 donor atoms, 0.77", "Al–Cl 2.20 Å, order 0.74"], "forming": ["Rh–Cl 2.42 Å, order 0.51", "Al–C 2.04 Å, order 0.69; summed over that group's 5 donor atoms, 0.90"], "charge_on_the_first_reactants_atoms_e": 0.28}]}], "rates": {"°C": [100, 200, 300, 400], "log10_rate_constant_cm3_per_molecule_and_s": {"ωB97M-V": [-28.7, -24.3, -21.5, -19.5], "PW6B95-D3(BJ)": [-27.1, -23.0, -20.4, -18.5], "PBE0-D3(BJ)": [-27.3, -23.2, -20.5, -18.6], "r²SCAN-D4": [-27.7, -23.5, -20.8, -18.9], "range": [1.6, 1.3, 1.1, 1.0]}, "ωB97M-V_log10_chance_per_collision": [-19.1, -14.8, -11.9, -10.0], "ωB97M-V_limited_at_300_°C_by": "the products' parting, so this is only a ceiling, and the need to line up can make the real rate far lower", "ωB97M-V_tunnelling_factor_at_the_highest_saddle": [1.0, 1.0, 1.0, 1.0]}, "doubts": ["Some of these results are doubtful; see the notes after them."], "notes_on_the_results": {"doubts": ["Its highest saddle lies below the free reactants in electronic energy, where transition-state theory overstates the rate. No barrier was sought on the way into the complex before it."]}, "run_times": ["search over shapes, conformers and spins, with the learned potential OrbMol-v2, 4 runs (4 to 21 atoms): 13 to 123 s each on 4 vCPUs (AMD EPYC).", "ωB97X-D3(BJ) relaxations and vibrations, and single points in four functionals, in PySCF, 3 runs (12 to 21 atoms): 547 to 1,569 s each on 8 vCPUs (AMD EPYC).", "ωB97X-D3(BJ) relaxations and vibrations, and single points in four functionals, in PySCF (4 atoms): 68 s on 4 vCPUs (AMD EPYC).", "search for a reaction's path, with the learned potential OrbMol-v2 (25 atoms): 973 s on 16 vCPUs (AMD EPYC).", "ωB97X-D3(BJ) saddle search and vibrations, and single points in four functionals, in PySCF (25 atoms): 3,225 s on 16 vCPUs (Intel Xeon).", "ωB97X-D3(BJ) single points along a path, in PySCF (25 atoms): 1,303 s on 16 vCPUs (AMD EPYC).", "ωB97X-D3(BJ) relaxation of a complex, its vibrations, and single points in four functionals, in PySCF, 2 runs (25 atoms): 3,120 to 3,508 s each on 16 vCPUs (AMD EPYC).", "CCSD(T) in a triple-zeta basis, and MP2 in that and a quadruple-zeta one, in PySCF (21 atoms): 12,589 s on 32 vCPUs (AMD EPYC).", "CCSD(T) in a triple-zeta basis, and MP2 in that and a quadruple-zeta one, in PySCF (4 atoms): 81 s on 4 vCPUs (AMD EPYC).", "CCSD(T) in a triple-zeta basis, and MP2 in that and a quadruple-zeta one, in PySCF, 2 runs (12 to 13 atoms): 1,085 to 1,716 s each on 16 vCPUs (Intel Xeon)."]}